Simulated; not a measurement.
{"property": "nucleation of a metal on a surface: a small cluster, flat against heaped", "metal": "Sb", "atoms": 4, "substrate": "W(110)", "series": ["Sb clusters on W(110), by the number of atoms", "Clusters of 4 atoms on W(110), by the metal", "Clusters of 4 Sb atoms, by the substrate"], "slab": "The slab was cut from the bulk crystal, and its lowest 48 atoms are held. Its cell has 96 atoms.", "method": "Plane-wave PAW DFT, with a dipole correction, a 3×3 k-mesh and 0.15 eV of Gaussian smearing, from which the energies are extrapolated to none. r²SCAN+rVV10 (cutoff 450 eV) chose the structures. RPBE (420 eV) and PBEsol (420 eV) relaxed those again wherever they give a value, with no wider search. Each of these has its own lattice constant. In the DFT code each final energy had a search for lower electronic states with collinear spins, which doesn't try every magnetic order. There is no spin–orbit, zero-point or thermal term, and no vibrations were calculated. The free atom is in each method's lowest state, which needn't be the real atom's.", "search": "The learned potentials PET-MAD-S v1.6.0 and PET-OMat-S v1.0.0 (with D3) relaxed 200 random, grown and altered starts, and any that split or came within 4.3 Å of its periodic image was dropped. r²SCAN+rVV10 at 450 eV on a 2×2 k-mesh shifted off Γ began to relax 13 of their low structures, and went on with 6, of which 3 had the full settings. A potential also chose some of the relaxations' steps, but every structure here ends on DFT's own forces (at most 0.06 eV/Å, or 0.08 in the other relaxed methods).", "definitions": "A cluster is heaped if an atom sits on top of others, or stands over 1.2 Å above one and clearly further from the slab, so an upright one counts. Any other is called flat, and can be tilted, puckered or even three-dimensional. Either may be a saddle. One under which a bond of the slab has parted counts apart, as reacted. Reactions, alloying and defects weren't searched for. But for their difference, the energies are of the lower of flat and heaped, and a positive binding is a gain.", "known_errors": "This method missed our own marks against measurements. In r²SCAN+rVV10, dimers' binding on metals had a median error of 47% (0.09 eV; always guessing the measured median gives 34%), too strong in 6 of 14, with the right sign in 10 of 11 changes over 0.1 eV. Lone atoms' binding, nearly all on metals, had a median error of 26% (0.53 eV; always guessing the measured median gives 15%), too strong in 21 of 26, with the right sign in 48 of 62 changes over 0.1 eV. Whether the flat cluster of six is the lower gave the observed wetting in 50 of 59 pairs, and wrongly said 'wets' in 9 and 'does not wet' in 0, while guessing that metals alone are wetted gets 50. No nitride, silica or passivated face was among these. A search of twice the effort from another seed, on 25 random pairs of this sort, ended over 0.1 eV lower for 8 of 129 structures and as much higher for 1 (by at most 1.2 eV, or 11% of that one's binding against free atoms). It found 6 forms that the first hadn't, and missed 3. With a denser mesh (and a metal one layer thicker) or a wider sheet, the binding per atom of 12 clusters of four against free atoms moved by at most 0.09 eV (2%). Heaped less flat moved by at most 0.11 eV (10% of its mean size), but for one case whose new search missed the lowest heap, by 2.0 eV.", "doubts": ["Some of these results are doubtful; see the notes after them."], "energies_eV": {"binding per atom, against lone adatoms": {"r²SCAN+rVV10": -0.2, "RPBE": -0.19, "PBEsol": -0.16}, "binding of the last atom, against a lone adatom": {"r²SCAN+rVV10": -0.27, "RPBE": -0.27, "PBEsol": -0.22}, "binding per atom, against free atoms": {"r²SCAN+rVV10": 4.74, "RPBE": 3.98, "PBEsol": 4.9}, "binding against two clusters, of 2 and 2 atoms": {"r²SCAN+rVV10": -0.31, "RPBE": -0.32, "PBEsol": -0.27}}, "agreement_on_the_sign": {"binding per atom, against lone adatoms": "all 3 methods agree"}, "structures_in_r²SCAN+rVV10": {"surface_cell_ang": [[10.95, -7.74], [7.3, 10.33]], "flat": {"shape": "planar", "raised_atoms": 0, "distances_between_neighbours_ang": [3.11, 3.11, 3.18], "each_atom's_nearest_in_the_slab_ang": ["W 2.70, W 2.83, W 3.01", "W 2.68, W 2.92", "W 2.68, W 2.92", "W 2.70, W 2.83, W 3.00"], "heights_over_the_clean_slab's_highest_atom_but_H_ang": [2.24, 2.32, 2.32, 2.24], "largest_move_of_a_slab_atom_but_H_ang": 0.13, "bader_charge_e": -0.89, "atoms'_Hirshfeld_moments_muB": [0.0, 0.0, 0.0, 0.0], "moment_of_the_cell_muB": 0.0, "work_function_eV": 4.73, "binding_within_the_cluster_lifted_off_and_frozen_eV": 4.61, "binding_of_that_frozen_cluster_to_the_slab_eV": 14.34, "distance_to_its_periodic_image_ang": 6.6, "atoms_from_its_middle_ang": ["Sb 3.43 -1.28 -0.04", "Sb 0.33 -1.55 0.04", "Sb -0.33 1.55 0.04", "Sb -3.43 1.28 -0.04"], "nearest_slab_atoms_ang": ["W -0.50 -2.64 -2.27", "W 0.51 2.64 -2.27", "W 4.14 0.07 -2.26", "W -4.14 -0.08 -2.26", "W 2.24 -2.65 -2.21", "W -2.24 2.65 -2.21", "W 1.41 0.04 -2.16", "W -1.40 -0.05 -2.16", "W -5.02 2.60 -2.23", "W 5.02 -2.60 -2.23"]}, "heaped": {"shape": "planar", "raised_atoms": 2, "distances_between_neighbours_ang": [2.62, 2.86, 2.86], "each_atom's_nearest_in_the_slab_ang": ["W 4.94", "W 2.71, W 2.71, W 2.89", "W 4.94", "W 2.71, W 2.71, W 2.89"], "heights_over_the_clean_slab's_highest_atom_but_H_ang": [4.89, 2.14, 4.89, 2.14], "largest_move_of_a_slab_atom_but_H_ang": 0.13, "bader_charge_e": -0.65, "atoms'_Hirshfeld_moments_muB": [0.0, 0.0, 0.0, 0.0], "moment_of_the_cell_muB": 0.0, "work_function_eV": 4.54, "binding_within_the_cluster_lifted_off_and_frozen_eV": 5.81, "binding_of_that_frozen_cluster_to_the_slab_eV": 7.96, "distance_to_its_periodic_image_ang": 9.3, "atoms_from_its_middle_ang": ["Sb -1.06 0.77 1.38", "Sb 1.69 -1.21 -1.38", "Sb 1.08 -0.75 1.38", "Sb -1.71 1.19 -1.38"], "nearest_slab_atoms_ang": ["W -0.87 2.64 -3.51", "W 0.85 -2.66 -3.51", "W 2.77 0.06 -3.51", "W -2.79 -0.08 -3.51", "W -0.01 -0.01 -3.39", "W -3.66 2.57 -3.44", "W 3.64 -2.59 -3.44"]}}, "lone_adatom": {"binding_against_the_free_atom_eV": {"r²SCAN+rVV10": 4.93, "RPBE": 4.17, "PBEsol": 5.05}, "in_r²SCAN+rVV10": {"each_atom's_nearest_in_the_slab_ang": ["W 2.71, W 2.71, W 3.06, W 3.06"], "heights_over_the_clean_slab's_highest_atom_but_H_ang": [2.16], "largest_move_of_a_slab_atom_but_H_ang": 0.09, "bader_charge_e": -0.35, "atoms'_Hirshfeld_moments_muB": [0.0], "moment_of_the_cell_muB": 0.0, "work_function_eV": 4.94}}, "free_atom's_unpaired_electrons": {"r²SCAN+rVV10": 3.0, "RPBE": 3.0, "PBEsol": 3.0}, "clean_slab_in_r²SCAN+rVV10": {"work_function_eV": 4.98}, "other_runs": "Those of the lone adatom, the clean slab and the other references are in this pair's record of two atoms, and each smaller cluster's in its own.", "notes_on_the_results": {"doubts": ["With 4 Sb, a heaped structure that was about 1.9 eV lower on the rough settings didn't keep that form as it was relaxed further. So the heaped one that is left lies high, and the energies that would rest on it are left out.", "With 4 Sb a learned potential gave a lower structure that came too near its periodic image, such as an endless chain, so a larger cell may hold a lower and longer shape."]}, "run_times": ["search for a cluster's structures on the learned potential PET-MAD-S v1.6.0 (100 atoms): 493 s on 8 vCPUs (AMD EPYC).", "search for a cluster's structures on the learned potential PET-OMat-S v1.0.0 (100 atoms): 432 s on 8 vCPUs (AMD EPYC).", "r²SCAN+rVV10 points of a first look at a cluster (first steps chosen on PET-MAD-S v1.6.0, corrected to them), in the DFT code, 6 runs (100 atoms): 196 to 368 s each on 8 vCPUs (AMD EPYC 9755, Intel Xeon).", "r²SCAN+rVV10 points of a first look at a cluster (first steps chosen on PET-OMat-S v1.0.0, corrected to them), in the DFT code, 7 runs (100 atoms): 163 to 609 s each on 8 vCPUs (AMD EPYC, AMD EPYC 9755, Intel Xeon).", "r²SCAN+rVV10 points that relax a cluster (first steps chosen on PET-MAD-S v1.6.0, corrected to them), in the DFT code (100 atoms): 770 s on 8 vCPUs (AMD EPYC).", "r²SCAN+rVV10 points that relax a cluster, with the search for lower states (first steps chosen on PET-OMat-S v1.0.0, corrected to them), in the DFT code, 2 runs (100 atoms): 764 to 1,119 s each on 32 vCPUs (AMD EPYC 9755, Intel Xeon).", "r²SCAN+rVV10 points that relax a cluster, with the search for lower states (first steps chosen on PET-MAD-S v1.6.0, corrected to them), in the DFT code (100 atoms): 1,222 s on 32 vCPUs (AMD EPYC 9755).", "RPBE points that relax a cluster, with the search for lower states (first steps chosen on PET-OMat-S v1.0.0, corrected to them), in the DFT code, 2 runs (100 atoms): 295 to 475 s each on 32 vCPUs (AMD EPYC 9755, Intel Xeon).", "PBEsol points that relax a cluster, with the search for lower states (first steps chosen on PET-OMat-S v1.0.0, corrected to them), in the DFT code, 2 runs (100 atoms): 342 to 470 s each on 32 vCPUs (AMD EPYC 9755).", "r²SCAN+rVV10 single points of a cluster lifted off its slab, with the search for lower states, in the DFT code, 2 runs (4 atoms): 105 to 141 s each on 8 vCPUs (AMD EPYC 9755, Intel Xeon)."]}